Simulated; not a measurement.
{"formula": "CaY2RhO6", "space_group": "P2_1/c", "property": "infrared spectrum", "method": {"name": "PBEsol+U (U = 3.5 eV on Rh), from the harmonic vibrations at Γ and the Born charges", "program": "dft", "known_error": "In our tests of r²SCAN on 200 measured infrared and Raman lines of 41 crystals, half of the frequencies were within 1.6% and nine in ten within 7%, soft ones worst, but no intensity was compared with a measurement; none of those tests was on a magnet or was in PBEsol+U."}, "notes": ["By symmetry, the optical modes are 12Ag + 12Bg, seen in Raman spectra alone; and 17Au + 16Bu, seen in infrared spectra alone.", "Only a few kinds of bond are examined in naming a mode's motion, so it may also stretch others.", "The lines are at their harmonic, transverse frequencies. Stability away from Γ wasn't calculated. Intensities are areas, averaged over directions and for a mole of the formula as it's written. A relative one has the largest as 100, and is null where symmetry forbids the line. Brackets give the direction of the field that is absorbed. Only the main shares of the kinetic energy are given.", "The remaining notes are on the crystal's structure and ground state.", "r²SCAN can choose the wrong magnetic order, or give one to a crystal that really has none."], "caution": "The crystal's structure or ground state is in some doubt; see the notes after the results.", "structure": {"cell": {"a": 5.428, "b": 5.831, "c": 9.625, "beta": 124.66}, "sites": [["Y", "4e", 0.2217, 0.0675, 0.7454], ["Ca", "2a", 0, 0, 0], ["Rh", "2d", 0.5, 0, 0.5], ["O", "4e", 0.1445, 0.1768, 0.4404], ["O", "4e", 0.243, 0.7086, 0.4158], ["O", "4e", 0.4122, 0.0709, 0.2719]], "relaxed_in": "r²SCAN", "starting_structure": "a guess, made by putting other elements into a known structure and scaling its cell"}, "values": {"infrared_active_lines": 33, "strongest_line_cm-1": 501, "its_intensity_km_per_mol": 1272, "total_intensity_km_per_mol": 8801, "highest_polar_longitudinal_frequency_cm-1": 673, "lines": [{"frequency_cm-1": 68, "symmetry": "Au (∥ b)", "relative_intensity": 0, "raman_active": false, "kinetic_energy": "Y 43%, O 33%, Rh 21%"}, {"frequency_cm-1": 85, "symmetry": "Ag", "relative_intensity": null, "raman_active": true, "kinetic_energy": "Y 71%, O 29%"}, {"frequency_cm-1": 89, "symmetry": "Bg", "relative_intensity": null, "raman_active": true, "kinetic_energy": "O 54%, Y 46%"}, {"frequency_cm-1": 98, "symmetry": "Bu (⊥ b)", "relative_intensity": 32, "raman_active": false, "kinetic_energy": "O 49%, Rh 26%, Y 19%", "motion": "shifts RhO₆ groups"}, {"frequency_cm-1": 123, "symmetry": "Au (∥ b)", "relative_intensity": 4, "raman_active": false, "kinetic_energy": "Y 71%, Ca 17%"}, {"frequency_cm-1": 131, "symmetry": "Bg", "relative_intensity": null, "raman_active": true, "kinetic_energy": "Y 91%"}, {"frequency_cm-1": 144, "symmetry": "Ag", "relative_intensity": null, "raman_active": true, "kinetic_energy": "Y 69%, O 31%"}, {"frequency_cm-1": 147, "symmetry": "Au (∥ b)", "relative_intensity": 2, "raman_active": false, "kinetic_energy": "Rh 37%, Ca 24%, O 20%"}, {"frequency_cm-1": 154, "symmetry": "Bu (⊥ b)", "relative_intensity": 1, "raman_active": false, "kinetic_energy": "Y 74%"}, {"frequency_cm-1": 156, "symmetry": "Ag", "relative_intensity": null, "raman_active": true, "kinetic_energy": "Y 85%"}, {"frequency_cm-1": 162, "symmetry": "Bu (⊥ b)", "relative_intensity": 21, "raman_active": false, "kinetic_energy": "Ca 28%, Rh 28%, Y 24%"}, {"frequency_cm-1": 170, "symmetry": "Au (∥ b)", "relative_intensity": 0, "raman_active": false, "kinetic_energy": "Y 35%, Rh 32%, O 17%"}, {"frequency_cm-1": 189, "symmetry": "Bu (⊥ b)", "relative_intensity": 36, "raman_active": false, "kinetic_energy": "Y 50%, Rh 22%, O 20%"}, {"frequency_cm-1": 194, "symmetry": "Bg", "relative_intensity": null, "raman_active": true, "kinetic_energy": "Y 73%, O 27%", "motion": "stretches Y–O"}, {"frequency_cm-1": 206, "symmetry": "Au (∥ b)", "relative_intensity": 21, "raman_active": false, "kinetic_energy": "Y 41%, Rh 37%, O 18%"}, {"frequency_cm-1": 222, "symmetry": "Au (∥ b)", "relative_intensity": 3, "raman_active": false, "kinetic_energy": "Ca 48%, O 27%, Rh 20%"}, {"frequency_cm-1": 227, "symmetry": "Bg", "relative_intensity": null, "raman_active": true, "kinetic_energy": "Y 58%, O 42%", "motion": "stretches Y–O"}, {"frequency_cm-1": 234, "symmetry": "Au (∥ b)", "relative_intensity": 0, "raman_active": false, "kinetic_energy": "O 66%", "motion": "bends RhO₆ groups"}, {"frequency_cm-1": 238, "symmetry": "Bu (⊥ b)", "relative_intensity": 19, "raman_active": false, "kinetic_energy": "Ca 65%, Rh 23%"}, {"frequency_cm-1": 250, "symmetry": "Ag", "relative_intensity": null, "raman_active": true, "kinetic_energy": "O 64%, Y 36%", "motion": "turns RhO₆ groups"}, {"frequency_cm-1": 255, "symmetry": "Ag", "relative_intensity": null, "raman_active": true, "kinetic_energy": "O 69%, Y 31%"}, {"frequency_cm-1": 276, "symmetry": "Bu (⊥ b)", "relative_intensity": 14, "raman_active": false, "kinetic_energy": "O 46%, Rh 34%", "motion": "bends RhO₆ groups"}, {"frequency_cm-1": 288, "symmetry": "Bu (⊥ b)", "relative_intensity": 28, "raman_active": false, "kinetic_energy": "Ca 50%, O 42%"}, {"frequency_cm-1": 289, "symmetry": "Ag", "relative_intensity": null, "raman_active": true, "kinetic_energy": "O 98%", "motion": "bends RhO₆ groups"}, {"frequency_cm-1": 291, "symmetry": "Au (∥ b)", "relative_intensity": 0, "raman_active": false, "kinetic_energy": "O 69%", "motion": "bends RhO₆ groups"}, {"frequency_cm-1": 300, "symmetry": "Bg", "relative_intensity": null, "raman_active": true, "kinetic_energy": "O 91%", "motion": "turns RhO₆ groups"}, {"frequency_cm-1": 303, "symmetry": "Bg", "relative_intensity": null, "raman_active": true, "kinetic_energy": "O 94%", "motion": "turns RhO₆ groups"}, {"frequency_cm-1": 304, "symmetry": "Au (∥ b)", "relative_intensity": 24, "raman_active": false, "kinetic_energy": "Ca 70%, O 24%"}, {"frequency_cm-1": 317, "symmetry": "Bu (⊥ b)", "relative_intensity": 0, "raman_active": false, "kinetic_energy": "O 42%, Ca 31%, Rh 24%", "motion": "bends RhO₆ groups"}, {"frequency_cm-1": 328, "symmetry": "Au (∥ b)", "relative_intensity": 0, "raman_active": false, "kinetic_energy": "Ca 43%, O 33%"}, {"frequency_cm-1": 332, "symmetry": "Bu (⊥ b)", "relative_intensity": 7, "raman_active": false, "kinetic_energy": "O 40%, Ca 31%, Y 21%"}, {"frequency_cm-1": 356, "symmetry": "Au (∥ b)", "relative_intensity": 2, "raman_active": false, "kinetic_energy": "O 58%, Ca 21%, Rh 19%", "motion": "bends RhO₆ groups"}, {"frequency_cm-1": 382, "symmetry": "Ag", "relative_intensity": null, "raman_active": true, "kinetic_energy": "O 99%", "motion": "bends RhO₆ groups"}, {"frequency_cm-1": 383, "symmetry": "Bu (⊥ b)", "relative_intensity": 14, "raman_active": false, "kinetic_energy": "O 64%, Ca 21%", "motion": "bends RhO₆ groups"}, {"frequency_cm-1": 396, "symmetry": "Bg", "relative_intensity": null, "raman_active": true, "kinetic_energy": "O 90%", "motion": "bends RhO₆ groups"}, {"frequency_cm-1": 404, "symmetry": "Au (∥ b)", "relative_intensity": 0, "raman_active": false, "kinetic_energy": "O 77%", "motion": "bends RhO₆ groups"}, {"frequency_cm-1": 406, "symmetry": "Bu (⊥ b)", "relative_intensity": 32, "raman_active": false, "kinetic_energy": "O 85%", "motion": "bends RhO₆ groups"}, {"frequency_cm-1": 416, "symmetry": "Ag", "relative_intensity": null, "raman_active": true, "kinetic_energy": "O 97%", "motion": "stretches Y–O"}, {"frequency_cm-1": 428, "symmetry": "Bg", "relative_intensity": null, "raman_active": true, "kinetic_energy": "O 96%", "motion": "bends RhO₆ groups"}, {"frequency_cm-1": 437, "symmetry": "Au (∥ b)", "relative_intensity": 75, "raman_active": false, "kinetic_energy": "O 88%", "motion": "bends RhO₆ groups"}, {"frequency_cm-1": 437, "symmetry": "Bu (⊥ b)", "relative_intensity": 68, "raman_active": false, "kinetic_energy": "O 80%", "motion": "bends RhO₆ groups"}, {"frequency_cm-1": 444, "symmetry": "Ag", "relative_intensity": null, "raman_active": true, "kinetic_energy": "O 99%", "motion": "bends RhO₆ groups"}, {"frequency_cm-1": 455, "symmetry": "Au (∥ b)", "relative_intensity": 2, "raman_active": false, "kinetic_energy": "O 88%", "motion": "bends RhO₆ groups"}, {"frequency_cm-1": 501, "symmetry": "Bu (⊥ b)", "relative_intensity": 100, "raman_active": false, "kinetic_energy": "O 86%", "motion": "stretches Rh–O antisymmetrically"}, {"frequency_cm-1": 507, "symmetry": "Bg", "relative_intensity": null, "raman_active": true, "kinetic_energy": "O 99%", "motion": "bends RhO₆ groups"}, {"frequency_cm-1": 510, "symmetry": "Bu (⊥ b)", "relative_intensity": 3, "raman_active": false, "kinetic_energy": "O 85%", "motion": "stretches Y–O"}, {"frequency_cm-1": 511, "symmetry": "Au (∥ b)", "relative_intensity": 36, "raman_active": false, "kinetic_energy": "O 84%", "motion": "stretches Rh–O antisymmetrically"}, {"frequency_cm-1": 516, "symmetry": "Ag", "relative_intensity": null, "raman_active": true, "kinetic_energy": "O 100%", "motion": "stretches Rh–O antisymmetrically"}, {"frequency_cm-1": 526, "symmetry": "Bu (⊥ b)", "relative_intensity": 15, "raman_active": false, "kinetic_energy": "O 96%", "motion": "stretches Y–O"}, {"frequency_cm-1": 559, "symmetry": "Au (∥ b)", "relative_intensity": 53, "raman_active": false, "kinetic_energy": "O 83%", "motion": "stretches Rh–O antisymmetrically"}, {"frequency_cm-1": 571, "symmetry": "Bg", "relative_intensity": null, "raman_active": true, "kinetic_energy": "O 98%", "motion": "stretches Rh–O antisymmetrically"}, {"frequency_cm-1": 575, "symmetry": "Ag", "relative_intensity": null, "raman_active": true, "kinetic_energy": "O 100%", "motion": "stretches Rh–O antisymmetrically"}, {"frequency_cm-1": 584, "symmetry": "Bg", "relative_intensity": null, "raman_active": true, "kinetic_energy": "O 99%", "motion": "stretches Rh–O antisymmetrically"}, {"frequency_cm-1": 586, "symmetry": "Bu (⊥ b)", "relative_intensity": 65, "raman_active": false, "kinetic_energy": "O 83%", "motion": "stretches Rh–O antisymmetrically"}, {"frequency_cm-1": 591, "symmetry": "Au (∥ b)", "relative_intensity": 11, "raman_active": false, "kinetic_energy": "O 84%, Rh 15%", "motion": "stretches Rh–O antisymmetrically"}, {"frequency_cm-1": 651, "symmetry": "Bg", "relative_intensity": null, "raman_active": true, "kinetic_energy": "O 100%", "motion": "stretches Rh–O"}, {"frequency_cm-1": 654, "symmetry": "Ag", "relative_intensity": null, "raman_active": true, "kinetic_energy": "O 100%", "motion": "stretches Rh–O"}]}, "ground_state": {"method": "r²SCAN", "program": "dft", "energy_above_hull_meV_per_atom": 82, "magnetic_order": "ferromagnetic", "kind_of_order_is_decided_in_this_method": false}, "notes_on_the_results": {"notes": ["In r²SCAN the gap is under 0.3 eV, so the crystal was relaxed again in PBEsol+U, with a U of 3.5 eV on Rh. These results are for that crystal, and the structure that is given is the one from which it began. The new cell is 1.5% smaller, and its gap on the k-mesh is 0.51 eV.", "The Born charges, as means over directions and each element's atoms, are 3.88 for Y, 2.81 for Ca, 3.60 for Rh and −2.36 for O. A line's dipole needn't follow from the mean Born charges, since their principal values run from 2.44 to 4.37 for Rh and from −3.38 to −1.29 for O.", "The remaining notes are on the crystal's structure and ground state.", "The crystal's relaxation moved far from the starting structure.", "The magnetic order is undecided, since the lowest states are too close to rank with confidence.", "The gap depends on the order: in r²SCAN and on the same k-points, another state, with opposed spins and no net moment, has a gap of 0.28 eV.", "Without a U, the gap in r²SCAN of a compound with moments on an open d shell can be several times too narrow.", "The ground state leaves out spin–orbit coupling, which is strong on Rh, and can change or remove the moments, and with them the order and any gap."]}, "run_times": {"this_property": ["PBEsol+U single point, 4 runs (20 atoms, spin-polarised): from 14 s (24 k-points, light settings) to 27 s (36 k-points) on 4 vCPUs (Intel Xeon), summing to 79 s.", "PBEsol+U single point, 2 runs (20 atoms, spin-polarised): 11 s (192 k-points) and 24 s (160 k-points) on 16 vCPUs.", "PBEsol+U search for the lowest filling of the orbitals, 2 runs (20 atoms, 12 k-points, spin-polarised, light settings): 16 s to 2.2 min each on 4 vCPUs (Intel Xeon).", "PBEsol+U relaxation (20 atoms, 72 k-points, spin-polarised, 6 steps): 12 s on 16 vCPUs (AMD EPYC).", "PBEsol+U single point with band energies, 3 runs (20 atoms, 160 k-points, spin-polarised): from 11 s (bands at 28 k-points) to 37 s (bands at 164 k-points) on 16 vCPUs (AMD EPYC), summing to 62 s.", "PBEsol+U DFPT Γ-point phonons, permittivity and Born charges with their ground state (20 atoms, 160 k-points, further k-points of its own for the field's response, spin-polarised): 9.0 min on 16 vCPUs (Intel Xeon).", "Together these used 3.1 vCPU-hours."]}}